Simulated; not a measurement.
{"formula": "Ca6AlN5", "space_group": "P6_3/mcm", "property": "elastic stiffness", "method": {"name": "r²SCAN, from the stresses under strains of about 1% with the atoms relaxed, at 0 K", "program": "dft", "known_error": "In our tests of r²SCAN on semiconductors and insulators without moments, the bulk modulus was typically 6% from the measured one (167 crystals), and the shear modulus 4%, mostly too high (57)."}, "notes": ["The constants are the independent ones, in Voigt's notation, with x along a and y in the plane of a and b.", "The first three moduli are a polycrystal's, as Hill's means of Reuss's and Voigt's bounds, and they give the sound speeds and the Debye temperature. The hydrostatic bulk modulus is a single crystal's, in the limit of zero pressure. The minimum conductivity is Cahill's estimate of what vibrations alone would carry in the same solid fully disordered, at high temperature, and isn't the crystal's.", "An elastically stable crystal can still have unstable vibrations."], "caution": "Some of these results are doubtful; see the notes after them.", "structure": {"cell": {"a": 6.282, "c": 12.116}, "sites": [["Ca", "12k", 0.4132, 0, 0.1232], ["Al", "2a", 0, 0, 0.25], ["N", "4d", "1/3", "2/3", 0], ["N", "6g", 0.7118, 0, 0.25]], "relaxed_in": "r²SCAN", "starting_structure": "a guess, made by putting other elements into another crystal's structure, and relaxing or resizing it with learned potentials"}, "values": {"bulk_modulus_GPa": 79.2, "shear_modulus_GPa": 34.8, "young_modulus_GPa": 91.0, "poisson_ratio": 0.31, "elastically_stable": true, "elastic_constants_GPa": {"C11": 156, "C12": 56.7, "C13": 29.9, "C33": 167, "C44": 16.7}, "density_g_per_cm3": 2.71, "hydrostatic_bulk_modulus_GPa": 79.2, "bulk_modulus_bounds_GPa": [79.2, 79.2], "shear_modulus_bounds_GPa": [28.7, 40.9], "universal_anisotropy_index": 2.1, "bulk_over_shear_modulus": 2.28, "young_moduli_along_x_y_z_GPa": [133, 133, 159], "linear_compressibilities_along_x_y_z_per_TPa": [4.06, 4.06, 4.52], "longitudinal_sound_speed_km_per_s": 6.81, "transverse_sound_speed_km_per_s": 3.59, "mean_sound_speed_km_per_s": 4.01, "debye_temperature_K": 462, "minimum_lattice_thermal_conductivity_W_per_m_K": 1.2}, "ground_state": {"method": "r²SCAN", "program": "dft", "energy_above_hull_meV_per_atom": 8, "magnetic_order": "none"}, "notes_on_the_results": {"notes": ["The crystal is so anisotropic that its polycrystal's shear modulus, and what follows from that, is only a rough guide.", "The remaining notes are on the crystal's structure and ground state.", "At its size, the gap in r²SCAN is typically 20 to 40% too narrow, by our tests, and can be under half the real one."]}, "run_times": {"this_property": ["r²SCAN relaxation in a fixed cell for the elastic constants, 5 runs (24 atoms, 196 k-points): from 17 s (2 steps) to 55 s (4 steps) on 16 vCPUs (AMD EPYC), summing to 2.7 min."]}}